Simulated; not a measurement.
{"material": "P4₃2₁2 Cu₂S(101) on Pm-3m PbTiO₃(100)", "family": "junctions of semiconductors and insulators", "design": {"substrate": "PbTiO3 Pm-3m", "film": "Cu2S", "fit": 1}, "method": "One abrupt interface between two stoichiometric slabs in vacuum, at 0 K, with the film strained to the substrate. Indices are on the axes of each space group's standard setting. Each crystal was relaxed beforehand in r²SCAN+rVV10 in VASP. The learned potential PET-MAD ranked its faces and endings, and with D3 chose the arrangement, and but for magnetic metals and some other magnets set the film's thinning and inner displacements and each slab's far face, which DFT holds as they are. r²SCAN+rVV10 in our DFT code (PAW, 480 eV, dipole correction) relaxed up to 6 Å on each side of the interface, and the same atoms of each slab alone, for up to three pairs of endings. The values are those of the pair with the highest work of separation less the cost of its two cuts, which is the potential's less what the bare slabs gain in DFT. Band edges are those of the unstrained bulk crystals in HSE06, plus any spin–orbit shift from r²SCAN in VASP, lined up by the atoms' potentials in each slab's middle, and followed to the interface along any field there.", "check_against_measurements": {"summary": "The valence offsets were compared with published measurements on 103 pairs, whatever face was measured, and the conduction offsets on 40, many of them derived from measured gaps. They were 0.91 and 0.93 eV off (root mean square). Half of the valence offsets were within 0.38 eV, but 19 missed by over 1 eV, and the worst by 3.9 eV. Sorted afterwards, those with a face that is said to be made neutral by a partly filled plane, or with a warning of a field, did no better than predicting no change, and those with a gap of over 6 eV were about 1.2 eV off. The work and the dipole are unchecked. About a fifth of the library was added after this comparison: most of its magnets, ordered alloys and semimetals, every crystal of over 24 atoms, and those with Pr, Nd or a noble gas.", "properties": {"valence offset": {"bar": "missed, with a mean error in a change of 0.92 eV, against a bar of 0.35 and 1.76 for predicting no change", "least_change_taken_as_resolved": "0.95 eV"}, "conduction offset": {"bar": "missed, with a mean error in a change of 0.70 eV, against a bar of 0.35 and 1.42 for predicting no change", "least_change_taken_as_resolved": "0.95 eV"}}}, "warnings": ["Nothing tests how far the two crystals would react in time, or whether this interface could be grown. Other faces, endings or oxygen contents can give very different values."], "caution": "Some of these results are doubtful; see the notes after them.", "substrate": {"formula": "PbTiO3", "space_group": "Pm-3m", "lattice_lengths_A": [3.93, 3.93, 3.93], "face": "(100)", "cells_in_the_ending": 1, "outer_planes_before_relaxing": "TiO₂, PbO at 2.0 Å", "on_the_relaxed_bare_face": "each element's outermost atom lies at a depth of 0.0 Å for O, 0.2 Å for Ti and 1.8 Å for Pb", "hse06_gap_eV": 2.71, "r2scan_rvv10_gap_without_spin_orbit_coupling_eV": 1.91, "spin_orbit_coupling_included": true, "bare_ionisation_energy_eV": 6.41, "bare_electron_affinity_eV": 3.71}, "film": {"formula": "Cu2S", "space_group": "P4_32_12", "lattice_lengths_A": [3.968, 3.968, 11.116], "face": "(101)", "cells_in_the_ending": 1, "outer_planes_before_relaxing": "Cu, S at 0.9 Å, Cu at 1.2 Å, Cu₂ at 1.6 Å", "on_the_relaxed_bare_face": "each element's outermost atom lies at a depth of 0.0 Å for S and 0.4 Å for Cu", "note": "The lattice lengths are the unstrained crystal's, and the bare levels the strained film's.", "hse06_gap_eV": 1.32, "r2scan_rvv10_gap_without_spin_orbit_coupling_eV": 0.51, "spin_orbit_coupling_included": true, "bare_ionisation_energy_eV": 5.53, "bare_electron_affinity_eV": 4.21}, "fit": "1 cell of Cu₂S(101) on 3 of PbTiO₃(100), with [010] along [010], in 46.3 Å² and 147 atoms; the film is strained by −0.1% and −1.0% in the plane and +1.0% along its normal", "values": {"valence_offset_eV": 1.75, "conduction_offset_eV": 0.36, "work_of_separation_J_per_m2": 0.63, "shortest_distance_across_A": 1.95, "interface_dipole_eV": 0.86, "alignment": "staggered (type II), with the lower conduction edge in PbTiO₃ and the higher valence edge in Cu₂S"}, "standard_errors": {"valence_offset_eV": 0.2, "conduction_offset_eV": 0.2, "interface_dipole_eV": 0.2}, "definitions": {"valence_offset_eV": "The film's valence edge less the substrate's.", "conduction_offset_eV": "The film's conduction edge less the substrate's.", "work_of_separation_J_per_m2": "The energy to part the interface into two relaxed slabs, with the film still strained.", "shortest_distance_across_A": "The shortest distance between an atom of the substrate and one of the film.", "interface_dipole_eV": "How far joining raises the film's levels against the substrate's, from where a common vacuum level puts them.", "standard_errors": "Rough allowances for tied endings, a field in a slab, charge in r²SCAN's bands or a semimetal's gap on the k-mesh. They aren't statistical, and leave out the method's own error."}, "search": ["the learned potential PET-MAD, with D3's dispersion, relaxed 32 placings of 2 pairs of endings, and has a work of separation of 0.68 J/m² for this one", "PbTiO₃ ends, before relaxing and in one cell of its face, in TiO₂, PbO at 2.0 Å", "Cu₂S ends, before relaxing and in one cell of its face, in Cu, S at 0.9 Å, Cu at 1.2 Å, Cu₂ at 1.6 Å", "Cu₂S is chiral, and the search may have laid it in either hand"], "other_endings": ["in the same DFT with PbTiO₃ ending in PbO, TiO₂ at 2.0 Å, which ranks 0.06 J/m² behind: valence offset +1.22 eV, conduction offset −0.17 eV, dipole +1.54 eV and work of separation 0.57 J/m², with a bare ionisation energy of 5.20 eV for PbTiO₃ and Cu–O nearest across (its joined cell's furthest atom, of Cu, moved 1.09 Å; less sure, for a rearranged bare slab)"], "bonding": "shortest distance across 1.95 Å (Cu–O, the film's atom first); contacts within 1.17 times their covalent radii and 0.7 Å of both atoms' shortest: Cu–O 4.3 per nm² at 1.95–2.10 Å, S–Ti 2.2 per nm² at 2.56 Å, Cu–Ti 2.2 per nm² at 3.10 Å", "structure": {"cell_A": [[3.93, 0.0, 0.0], [0.0, 11.789, 0.0], [0.0, 0.0, 56.0]], "symbols": "Pb O Ti O O Pb O Ti O O Pb O Ti O O Pb O Ti O O Pb O Ti O O Pb O Ti O O Pb O Ti O O Pb O Ti O O Pb O Ti O O Pb O Ti O O Pb O Ti O O Pb O Ti O O Pb O Ti O O Pb O Ti O O Pb O Ti O O Cu S Cu Cu Cu S S Cu Cu Cu S Cu Cu S Cu Cu Cu S S Cu Cu Cu S Cu Cu S Cu Cu Cu S S Cu Cu Cu S Cu Cu S Cu Cu Cu S S Cu Cu Cu S Cu Cu S Cu Cu Cu S S Cu Cu Cu S Cu Cu S Cu Cu Cu S S Cu Cu Cu S Cu", "substrate_atoms": 75, "positions_from_the_learned_potential_A": [[0.44, 0.05, 7.28], [1.83, 1.96, 7.26], [2.09, 1.99, 9.14], [3.89, 1.93, 9.18], [1.84, 11.78, 9.15], [0.21, 0.03, 11.19], [1.88, 1.95, 11.16], [1.96, 1.96, 13.12], [0.0, 1.96, 13.12], [1.96, 0.0, 13.12], [0.0, 0.0, 15.08], [1.96, 1.96, 15.08], [1.96, 1.96, 17.05], [0.0, 1.96, 17.05], [1.96, 0.0, 17.05], [0.0, 0.0, 19.01], [1.96, 1.96, 19.01], [2.0, 1.9, 20.92], [3.9, 2.06, 20.97], [1.92, 0.04, 20.98], [0.1, 11.65, 23.02], [1.92, 2.17, 22.93], [2.03, 1.96, 24.73], [3.87, 1.87, 24.92], [1.86, 0.06, 24.66], [0.44, 3.98, 7.28], [1.83, 5.89, 7.26], [2.09, 5.92, 9.14], [3.89, 5.86, 9.18], [1.84, 3.92, 9.15], [0.21, 3.96, 11.19], [1.88, 5.88, 11.16], [1.96, 5.89, 13.12], [0.0, 5.89, 13.12], [1.96, 3.93, 13.12], [0.0, 3.93, 15.08], [1.96, 5.89, 15.08], [1.96, 5.89, 17.05], [0.0, 5.89, 17.05], [1.96, 3.93, 17.05], [0.0, 3.93, 19.01], [1.96, 5.89, 19.01], [2.02, 5.9, 20.92], [3.89, 5.89, 21.0], [1.9, 3.98, 20.96], [0.11, 3.91, 22.78], [1.92, 5.83, 23.04], [2.07, 5.8, 24.88], [3.86, 5.94, 25.02], [1.9, 3.92, 25.19], [0.44, 7.91, 7.28], [1.83, 9.82, 7.26], [2.09, 9.85, 9.14], [3.89, 9.79, 9.18], [1.84, 7.85, 9.15], [0.21, 7.89, 11.19], [1.88, 9.81, 11.16], [1.96, 9.82, 13.12], [0.0, 9.82, 13.12], [1.96, 7.86, 13.12], [0.0, 7.86, 15.08], [1.96, 9.82, 15.08], [1.96, 9.82, 17.05], [0.0, 9.82, 17.05], [1.96, 7.86, 17.05], [0.0, 7.86, 19.01], [1.96, 9.82, 19.01], [2.03, 9.75, 20.97], [3.89, 9.84, 20.93], [1.92, 7.85, 20.96], [0.13, 7.78, 23.18], [1.91, 9.79, 22.92], [2.05, 9.73, 24.85], [3.9, 9.87, 24.81], [1.92, 7.89, 24.92], [2.5, 2.66, 48.36], [0.53, 3.58, 48.74], [0.61, 10.75, 47.44], [0.53, 1.45, 47.58], [1.62, 4.79, 47.31], [2.47, 0.14, 47.76], [0.14, 8.65, 46.99], [2.09, 7.72, 46.49], [3.67, 3.6, 46.24], [2.64, 10.38, 45.88], [2.72, 5.64, 45.67], [2.48, 1.37, 45.81], [0.78, 6.26, 44.8], [0.52, 2.09, 44.73], [0.56, 8.94, 44.79], [1.89, 3.93, 44.3], [3.82, 11.77, 44.02], [1.9, 10.6, 43.77], [0.24, 7.49, 42.98], [2.22, 6.36, 42.62], [3.49, 2.4, 42.66], [2.83, 9.18, 42.26], [2.21, 4.17, 42.0], [2.18, 0.18, 41.95], [0.22, 4.88, 41.08], [0.24, 0.92, 41.04], [0.86, 7.7, 40.79], [1.55, 2.66, 40.39], [0.26, 10.52, 40.43], [2.21, 9.39, 40.07], [0.24, 6.15, 39.21], [3.49, 1.07, 38.88], [2.22, 5.03, 38.85], [2.83, 7.84, 38.49], [2.21, 2.84, 38.23], [2.18, 10.64, 38.18], [0.22, 3.54, 37.31], [0.24, 11.37, 37.27], [0.86, 6.37, 37.01], [0.26, 9.18, 36.66], [1.55, 1.33, 36.62], [2.21, 8.05, 36.29], [0.24, 4.82, 35.44], [2.22, 3.7, 35.07], [3.49, 11.52, 35.11], [2.83, 6.51, 34.72], [2.21, 1.51, 34.45], [2.18, 9.3, 34.4], [0.22, 2.21, 33.54], [0.24, 10.04, 33.5], [0.86, 5.04, 33.24], [0.26, 7.85, 32.88], [1.55, 11.79, 32.84], [2.21, 6.72, 32.52], [3.92, 3.63, 31.7], [1.93, 2.51, 31.5], [0.06, 10.12, 31.21], [2.55, 5.27, 30.68], [2.64, 0.33, 30.92], [2.64, 7.94, 30.65], [0.71, 0.91, 29.9], [0.65, 8.49, 29.69], [0.76, 3.88, 29.58], [2.06, 10.44, 29.58], [0.04, 6.4, 28.9], [2.01, 5.47, 28.42], [0.13, 2.17, 28.12], [0.17, 9.94, 28.07], [2.06, 1.11, 27.72], [1.55, 3.65, 27.1], [2.21, 10.65, 27.24], [0.06, 0.3, 26.35]], "relaxed_positions_A": [[0.44, 0.05, 7.28], [1.83, 1.96, 7.26], [2.09, 1.99, 9.14], [3.89, 1.93, 9.18], [1.84, 11.78, 9.15], [0.21, 0.03, 11.19], [1.88, 1.95, 11.16], [1.96, 1.96, 13.12], [0.0, 1.96, 13.12], [1.96, 0.0, 13.12], [0.0, 0.0, 15.08], [1.96, 1.96, 15.08], [1.96, 1.96, 17.05], [0.0, 1.96, 17.05], [1.96, 0.0, 17.05], [0.0, 0.0, 19.01], [1.96, 1.96, 19.01], [2.02, 1.9, 20.94], [3.9, 2.04, 20.96], [1.92, 0.04, 20.98], [0.09, 11.65, 23.01], [1.92, 2.16, 22.93], [2.02, 1.92, 24.75], [3.88, 1.83, 24.93], [1.88, 0.03, 24.62], [0.44, 3.98, 7.28], [1.83, 5.89, 7.26], [2.09, 5.92, 9.14], [3.89, 5.86, 9.18], [1.84, 3.92, 9.15], [0.21, 3.96, 11.19], [1.88, 5.88, 11.16], [1.96, 5.89, 13.12], [0.0, 5.89, 13.12], [1.96, 3.93, 13.12], [0.0, 3.93, 15.08], [1.96, 5.89, 15.08], [1.96, 5.89, 17.05], [0.0, 5.89, 17.05], [1.96, 3.93, 17.05], [0.0, 3.93, 19.01], [1.96, 5.89, 19.01], [2.03, 5.88, 20.94], [3.89, 5.88, 21.01], [1.9, 3.97, 20.95], [0.12, 3.91, 22.86], [1.92, 5.81, 23.05], [2.07, 5.8, 24.9], [3.87, 5.9, 25.02], [1.89, 3.89, 25.15], [0.44, 7.91, 7.28], [1.83, 9.82, 7.26], [2.09, 9.85, 9.14], [3.89, 9.79, 9.18], [1.84, 7.85, 9.15], [0.21, 7.89, 11.19], [1.88, 9.81, 11.16], [1.96, 9.82, 13.12], [0.0, 9.82, 13.12], [1.96, 7.86, 13.12], [0.0, 7.86, 15.08], [1.96, 9.82, 15.08], [1.96, 9.82, 17.05], [0.0, 9.82, 17.05], [1.96, 7.86, 17.05], [0.0, 7.86, 19.01], [1.96, 9.82, 19.01], [2.03, 9.74, 20.98], [3.89, 9.83, 20.93], [1.91, 7.84, 20.95], [0.12, 7.78, 23.2], [1.91, 9.77, 22.92], [2.06, 9.73, 24.85], [3.91, 9.83, 24.8], [1.92, 7.87, 24.93], [2.51, 2.68, 48.37], [0.55, 3.6, 48.75], [0.63, 10.77, 47.46], [0.55, 1.48, 47.6], [1.63, 4.82, 47.33], [2.48, 0.17, 47.77], [0.16, 8.67, 47.0], [2.11, 7.75, 46.51], [3.69, 3.62, 46.26], [2.65, 10.41, 45.9], [2.73, 5.66, 45.68], [2.49, 1.39, 45.83], [0.8, 6.28, 44.81], [0.54, 2.12, 44.75], [0.58, 8.96, 44.8], [1.9, 3.95, 44.31], [3.84, 11.8, 44.04], [1.91, 10.63, 43.78], [0.25, 7.51, 43.0], [2.23, 6.38, 42.63], [3.51, 2.42, 42.67], [2.85, 9.2, 42.28], [2.22, 4.19, 42.01], [2.2, 0.2, 41.96], [0.24, 4.9, 41.1], [0.25, 0.94, 41.06], [0.88, 7.72, 40.8], [1.57, 2.69, 40.4], [0.28, 10.54, 40.44], [2.22, 9.41, 40.08], [0.25, 6.18, 39.23], [3.51, 1.09, 38.9], [2.23, 5.05, 38.86], [2.85, 7.87, 38.5], [2.22, 2.86, 38.24], [2.2, 10.66, 38.19], [0.24, 3.57, 37.32], [0.25, 11.4, 37.28], [0.88, 6.39, 37.03], [0.28, 9.21, 36.67], [1.57, 1.36, 36.63], [2.22, 8.08, 36.31], [0.25, 4.84, 35.45], [2.23, 3.72, 35.09], [3.51, 11.55, 35.12], [2.85, 6.53, 34.73], [2.22, 1.53, 34.47], [2.2, 9.33, 34.42], [0.24, 2.23, 33.55], [0.25, 10.06, 33.51], [0.88, 5.06, 33.25], [0.28, 7.87, 32.9], [1.57, 11.81, 32.86], [2.22, 6.74, 32.53], [3.92, 3.66, 31.71], [1.93, 2.55, 31.5], [0.02, 10.15, 31.24], [2.55, 5.32, 30.67], [2.62, 0.36, 30.9], [2.64, 7.97, 30.66], [0.69, 0.95, 29.91], [0.64, 8.53, 29.71], [0.73, 3.99, 29.59], [2.03, 10.44, 29.6], [0.02, 6.47, 28.89], [2.0, 5.52, 28.38], [0.14, 2.24, 28.12], [0.14, 9.94, 28.06], [2.07, 1.18, 27.76], [1.57, 3.7, 27.06], [2.18, 10.68, 27.22], [0.08, 0.4, 26.45]], "largest_force_eV_per_A": 0.034}, "notes_on_the_results": {"warnings": ["In r²SCAN's narrower gaps the two crystals' bands overlap, so charge that passes between them may make the offsets too small.", "The joined cell has rearranged, moving an atom of Cu in Cu₂S by 1.3 Å, and another search could end elsewhere.", "Alone, the slab of Cu₂S has rearranged, moving an atom of Cu by 1.2 Å. Its bare levels are that slab's, and the work is measured against it."]}, "run_times": ["structure search with the learned potential PET-MAD and D3 (147 atoms): 603 s on 16 vCPUs (AMD EPYC).", "r²SCAN+rVV10 potentials and edges of a bulk crystal in our DFT code, 2 runs (5 to 12 atoms): 7 to 11 s each on 16 vCPUs (AMD EPYC, Intel Xeon).", "HSE06 band edges of a bulk crystal in our DFT code, 2 runs (5 to 12 atoms): 5 to 13 s each on 16 vCPUs (AMD EPYC).", "r²SCAN+rVV10 relaxation of a slab in our DFT code, 5 runs (72 to 147 atoms): 48 to 1,434 s each on 16 vCPUs (AMD EPYC, Intel Xeon).", "r²SCAN+rVV10 single point of a slab in our DFT code, 5 runs (72 to 147 atoms): 30 to 252 s each on 16 vCPUs (AMD EPYC)."]}